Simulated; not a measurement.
{"formula": "Cs3Ga2S4", "space_group": "C2/c", "property": "plasma frequency and Fermi velocity", "method": {"name": "r²SCAN+rVV10", "program": "The DFT code and BoltzTraP2 26.3.1", "known_error": "In our tests on 28 metals, its plasma frequencies missed the measured ones by 13% in the median and were mostly too high, most of all in the magnets Fe and FeSn, at 1.7 and 2.6 times the measured."}, "notes": ["BoltzTraP2 interpolated the bands from 320 irreducible k-points. The sums over the Fermi surface are at 300 K, without spin–orbit coupling. The plasma frequency is Drude's, unscreened. All electrons are taken to have one mean free path λ, which isn't calculated. Correlations that make electrons heavier are left out."], "caution": "Some of these results are doubtful; see the notes after them.", "values": {"plasma_frequency_eV": 1.86, "rms_fermi_velocity_1e5_m_per_s": 4.88, "resistivity_times_mean_free_path_1e-16_ohm_m2": 71.9, "lowest_plasma_frequency_eV": 0.31, "highest_plasma_frequency_eV": 3.17, "resistivity_times_mean_free_path_along_best_axis_1e-16_ohm_m2": 24.8, "resistivity_times_mean_free_path_along_worst_axis_1e-16_ohm_m2": null}, "structure": {"cell": {"a": 14.186, "b": 10.799, "c": 7.674, "beta": 99.68}, "sites": [["Cs", "4e", 0, 0.1018, 0.25], ["Cs", "8f", 0.1253, 0.3627, 0.5682], ["Ga", "8f", 0.2113, 0.1171, 0.94], ["S", "8f", 0.1324, 0.2999, 0.01], ["S", "8f", 0.1874, 0.0441, 0.6315]], "relaxed_in": "r²SCAN+rVV10", "starting_structure": "a guess, made by putting other elements into a known structure and scaling its cell"}, "ground_state": {"method": "r²SCAN+rVV10", "program": "dft", "energy_above_hull_meV_per_atom": 154, "magnetic_order": "none"}, "notes_on_the_results": {"notes": ["The plasma frequency is 3.17 eV along c, 0.45 along b and 0.31 normal to the bc plane, with a root mean square of 1.86. On their own k-mesh, these sums have 0.18 states per eV and atom at the Fermi level.", "The resistivity times λ is 24.8 × 10⁻¹⁶ Ω m² along c, 1200 along b and 2000 normal to the bc plane, with a harmonic mean of 71.9. A product of over 999 isn't given as a value, since it is only rough, and the k-mesh's noise can make it far too low.", "Its free electrons move almost only along one direction. Such a metal often opens a gap by a Peierls distortion, which needs a larger cell or less symmetry than the relaxation allows."]}, "run_times": {"this_property": ["r²SCAN+rVV10 single point with band energies, 5 runs (18 atoms, 80 k-points): from 30 s (bands at 47 k-points) to 74 s (bands at 320 k-points) on 16 vCPUs (Intel Xeon), summing to 4.6 min.", "BoltzTraP2, band interpolation and Boltzmann transport, 3 runs (18 atoms, 2 bands): from 2 s (47 irreducible k-points) to 2 s (320 irreducible k-points) on 4 vCPUs (Intel Xeon), summing to 6 s.", "Together these used 74 vCPU-minutes."]}}